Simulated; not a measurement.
{"reaction": "WOCl4 + SiH4 → WH(SiH3O)Cl4", "what": "Addition in the gas: the Si–H bond of SiH4 adds across W=O, with H going to W.", "about": "One reaction of two uncharged molecules in the gas. The first is a precursor for atomic layer or chemical vapour deposition, a fragment of one or the product of its earlier exchanges, and the other a co-reactant, etchant, by-product or radical that it may meet. Such reactions run where doses overlap, and are only analogues of those on a surface. The reaction was listed by rule, so the same pair may react faster in another way, and its molecules may never have been made. Each is taken as a monomer, though some, such as BH3 and many of Al's, dimerise. Formulas show which atoms are joined, and no multiple bonds.", "method": {"program": "PySCF 2.15.1, in Gaussian basis sets with density fitting. Elements beyond Kr have scalar-relativistic core potentials, and lighter ones no relativity.", "search": "The learned potential OrbMol-v2 searched each molecule's shapes, conformers and spins. It sought the path from random guesses with the bonds half made, and by drawing the free molecules together, and followed each saddle down on both sides. Isomers of one complex are taken to interconvert freely.", "structures": "The lowest few forms of each molecule and the lowest path's saddles were relaxed in ωB97X-D3(BJ), in def2-TZVP with def2-SVP on C and H. So were that path's intermediates, and the reactants' complex and the deepest one where the potential binds them by over 34 kJ/mol, in one whole spin. That functional also gave the harmonic vibrations (by finite differences), the dipoles, the Mayer bond orders and the Hirshfeld charges, whose free atoms are spherical, spin-restricted Hartree–Fock ones.", "energies": "Single points on those structures in def2-TZVPD, with no counterpoise correction. ωB97M-V is the main method, and each molecule has the spin that is lowest in it. Open shells are unrestricted, and so is a singlet saddle, pair's complex or molecule with a partly filled d shell, where ωB97X-D3(BJ) finds that lower. Those states were tested for stability only in that functional, from which the others start. The d⁰ molecules of Cr, Ru and Os were tested too, unless a doubt says otherwise, but are taken as open shells only where all four functionals prefer that by 8 kJ/mol or more, since exact exchange favours it. Other singlet molecules are restricted and untested. r²SCAN has no exact exchange, and usually puts barriers too low. Spin–orbit coupling is left out, but for the levels of free O, OH and halogen atoms, which are from separate first-order PBE0 runs in our DFT code.", "CCSD(T)": "On restricted Hartree–Fock orbitals with a frozen core, in def2-TZVPP, plus MP2's change on going to def2-QZVPP. It isn't extrapolated to a complete basis. Transition metals' outer s and p shells, and the d shells of Ga to Br and In to I, are correlated in these valence bases with no counterpoise correction, which overbinds their saddles and complexes (by up to 26 kJ/mol, or 39%, in a few tests in MP2).", "thermal_terms": "Ideal gases at 1 bar, of rigid rotors with unscaled harmonic vibrations, each in one conformer. The entropy of modes under about 100 cm⁻¹ is damped by Grimme's formula. All the methods share these terms.", "rates": "Transition-state theory from the free reactants over each saddle, with Eckart's tunnelling. That is in series with their meeting, as hard spheres 5 Å across, and with the products' parting, by detailed balance with such a meeting (or for a single product, with its falling apart at kT/h). They're forward rates, in the limit of high pressure, with any complex in a steady state. An error of 10 kJ/mol changes one eightfold at 300 °C. The shared entropies' error can be tenfold too, and isn't in the spread."}, "known_errors": ["Against measurements on small molecules, ωB97M-V missed three of our five marks. Its reaction enthalpies are off by 7 kJ/mol on average (8%) in 27 cases with no transition metal, which passed, and by 20 (24%) in 14 with one, which missed. Its 16 rates of abstraction are off threefold on average, which passed. Its 12 other rates are off twentyfold, and their changes between like cases by 106%, which missed. The worst are its only two of transition metals: Ti(NMe2)4 with NH3 is ten million times too slow, for no known reason, and Fe(CO)4 with H2, which changes spin, 20,000 times too fast. Its 20 activation energies are off by 7 kJ/mol (42%), which missed. In that order CCSD(T), which lacks that Ti case, is off by 6%, 16%, elevenfold, eightfold and 21%. Four more cases have no calculated rate. Nearly all the rates are of silanes and germanes, and none is of Mo, W, Ru, Rh or Ir, nor of an exchange between centres, a silylation, an addition to an oxo or a transfer of O.", "In 47 random cases with a rate, most of them small, a separate search from other random starts gave one over ten times higher in 1 (2%), by 300,000 times, and over ten times lower in 2.", "DFT refines only the potential's lowest saddle for a stage, unless that fails. "], "molecules": {"WOCl4": {"spin": "singlet", "charges_e": ["W +0.69"], "dipole_D": 0.46, "symmetry_number": 4}, "SiH4": {"spin": "singlet", "reacting_bonds": ["Si–H 1.48 Å, order 0.96"], "charges_e": ["Si +0.29"], "dipole_D": 0.0, "symmetry_number": 12}, "WH(SiH3O)Cl4": {"spin": "singlet", "reacting_bonds": ["W–H 1.67 Å, order 0.91", "Si–O 1.70 Å, order 0.89"], "charges_e": ["W +0.60", "Si +0.38"], "dipole_D": 1.59, "symmetry_number": 1}}, "the_parted_bond_in_the_product": "Si–H 4.54 Å, order 0.00", "reaction_enthalpy_at_298_K_kJ_mol": {"ωB97M-V": 5.2, "PW6B95-D3(BJ)": 3.2, "PBE0-D3(BJ)": 4.6, "r²SCAN-D4": 9.9, "CCSD(T)": 16.6, "range": "13.4 kJ/mol, of values near zero", "signs": "agree"}, "of_which_zero_point_kJ_mol": 10.7, "reaction_entropy_at_298_K_J_mol_K": -126.6, "ωB97M-V_reaction_free_energy_at_1_bar_kJ_mol": {"100 °C": 53.0, "200 °C": 66.4, "300 °C": 79.7, "400 °C": 93.0}, "paths": [{"whole_spin": "singlet", "tries": 192, "path": "The lowest found. A lower one may exist.", "stages": [{"saddle_between": "the reactants' complex and the product, by descents in DFT", "imaginary_mode_cm-1": "330i", "enthalpy_over_the_free_reactants_at_298_K_kJ_mol": {"ωB97M-V": 102.1, "PW6B95-D3(BJ)": 90.8, "PBE0-D3(BJ)": 91.2, "r²SCAN-D4": 90.9, "CCSD(T)": 101.4, "range": "11.3 kJ/mol, 12% of their mean size", "signs": "agree"}, "of_which_zero_point_kJ_mol": 8.3, "entropy_at_298_K_J_mol_K": -140.8, "parting": ["Si–H 1.74 Å, order 0.38"], "forming": ["W–H 1.80 Å, order 0.51", "Si–O 1.95 Å, order 0.52"], "other_bonds_between_the_two": ["W–Si 2.83 Å, order 0.28"], "charge_on_the_first_reactants_atoms_e": -0.06, "structure_Å": "W 0.00 0.00 0.00; Cl 1.51 1.15 1.31; Cl -1.77 -0.47 -1.35; Cl 0.78 1.33 -1.75; Cl 1.32 -1.78 -0.43; O -0.94 -0.38 1.43; Si -1.57 1.41 1.87; H -1.38 2.89 1.75; H -1.14 1.12 3.26; H -0.91 1.54 0.27; H -2.98 1.09 1.55"}]}], "rates": {"°C": [100, 200, 300, 400], "log10_rate_constant_cm3_per_molecule_and_s": {"ωB97M-V": [-28.1, -24.9, -22.9, -21.4], "PW6B95-D3(BJ)": [-26.5, -23.7, -21.8, -20.5], "PBE0-D3(BJ)": [-26.6, -23.7, -21.9, -20.5], "r²SCAN-D4": [-26.5, -23.7, -21.8, -20.5], "CCSD(T)": [-28.0, -24.9, -22.8, -21.3], "range": [1.6, 1.2, 1.1, 0.9]}, "ωB97M-V_log10_chance_per_collision": [-18.7, -15.6, -13.6, -12.1], "ωB97M-V_limited_at_300_°C_by": "a saddle", "ωB97M-V_tunnelling_factor_at_the_highest_saddle": [1.1, 1.0, 1.0, 1.0]}, "doubts": ["A single product has to lose its energy in collisions, so at a reactor's low pressure the rate can be far lower, or the product may fall apart in another way."], "run_times": ["search over shapes, conformers and spins, with the learned potential OrbMol-v2, 3 runs (5 to 11 atoms): 13 to 35 s each on 4 vCPUs (AMD EPYC, Intel Xeon).", "ωB97X-D3(BJ) relaxations and vibrations, and single points in four functionals, in PySCF, 2 runs (6 to 11 atoms): 356 to 2,477 s each on 8 vCPUs (AMD EPYC).", "ωB97X-D3(BJ) relaxations and vibrations, and single points in four functionals, in PySCF (5 atoms): 24 s on 4 vCPUs (AMD EPYC).", "search for a reaction's path, with the learned potential OrbMol-v2, 2 runs (11 atoms): 264 to 354 s each on 16 vCPUs (AMD EPYC, Intel Xeon).", "ωB97X-D3(BJ) saddle search and vibrations, and single points in four functionals, in PySCF (11 atoms): 2,050 s on 8 vCPUs (AMD EPYC).", "CCSD(T) in a triple-zeta basis, and MP2 in that and a quadruple-zeta one, in PySCF, 2 runs (11 atoms): 2,375 to 2,947 s each on 16 vCPUs (AMD EPYC).", "CCSD(T) in a triple-zeta basis, and MP2 in that and a quadruple-zeta one, in PySCF (6 atoms): 892 s on 8 vCPUs (AMD EPYC).", "CCSD(T) in a triple-zeta basis, and MP2 in that and a quadruple-zeta one, in PySCF (5 atoms): 38 s on 4 vCPUs (AMD EPYC)."]}